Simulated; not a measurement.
{"property": "nucleation of a metal on a surface: a small cluster, flat against heaped", "metal": "Pd", "atoms": 2, "substrate": "Ti(0001)", "series": ["Pd clusters on Ti(0001), by the number of atoms", "Clusters of 2 atoms on Ti(0001), by the metal", "Clusters of 2 Pd atoms, by the substrate"], "slab": "The slab was cut from the bulk crystal, and its lowest 32 atoms are held. Its cell has 64 atoms.", "method": "Plane-wave PAW DFT, with a dipole correction, a 3×3 k-mesh and 0.15 eV of Gaussian smearing, from which the energies are extrapolated to none. PBEsol (cutoff 420 eV) chose the structures. r²SCAN+rVV10 (450 eV) and RPBE (420 eV) relaxed those again wherever they give a value, with no wider search. Each of these has its own lattice constant, with r²SCAN+rVV10's c/a. In the DFT code each final energy had a search for lower electronic states with collinear spins, which doesn't try every magnetic order. There is no spin–orbit, zero-point or thermal term, and no vibrations were calculated. The free atom is in each method's lowest state, which needn't be the real atom's.", "search": "The learned potentials PET-MAD-S v1.6.0 and PET-OMat-S v1.0.0 (with D3) relaxed 200 random, grown and altered starts, and any that split or came within 4.3 Å of its periodic image was dropped. PBEsol at 420 eV on a 2×2 k-mesh shifted off Γ began to relax 6 of their low structures, and went on with 3, of which 2 had the full settings. A potential also chose some of the relaxations' steps, but every structure here ends on DFT's own forces (at most 0.06 eV/Å, or 0.08 in the other relaxed methods).", "definitions": "A cluster is heaped if an atom sits on top of others, or stands over 1.2 Å above one and clearly further from the slab, so an upright one counts. Any other is called flat, and can be tilted, puckered or even three-dimensional. Either may be a saddle. One under which a bond of the slab has parted counts apart, as reacted. Reactions, alloying and defects weren't searched for. But for their difference, the energies are of the lower of flat and heaped, and a positive binding is a gain.", "known_errors": "This method missed our own marks against measurements. In r²SCAN+rVV10, dimers' binding on metals had a median error of 47% (0.09 eV; always guessing the measured median gives 34%), too strong in 6 of 14, with the right sign in 10 of 11 changes over 0.1 eV. Lone atoms' binding, nearly all on metals, had a median error of 26% (0.53 eV; always guessing the measured median gives 15%), too strong in 21 of 26, with the right sign in 48 of 62 changes over 0.1 eV. Whether the flat cluster of six is the lower gave the observed wetting in 50 of 59 pairs, and wrongly said 'wets' in 9 and 'does not wet' in 0, while guessing that metals alone are wetted gets 50. No nitride, silica or passivated face was among these. A search of twice the effort from another seed, on 25 random pairs of this sort, ended over 0.1 eV lower for 8 of 129 structures and as much higher for 1 (by at most 1.2 eV, or 11% of that one's binding against free atoms). It found 6 forms that the first hadn't, and missed 3. With a denser mesh (and a metal one layer thicker) or a wider sheet, the binding per atom of 12 clusters of four against free atoms moved by at most 0.09 eV (2%). Heaped less flat moved by at most 0.11 eV (10% of its mean size), but for one case whose new search missed the lowest heap, by 2.0 eV.", "doubts": ["Bulk Pd is magnetic in r²SCAN+rVV10 and RPBE, which the real metal isn't.", "Some of these results are doubtful; see the notes after them."], "energies_eV": {"binding per atom, against lone adatoms": {"PBEsol": 0.0, "r²SCAN+rVV10": 0.12, "RPBE": 0.03}, "binding of the last atom, against a lone adatom": {"PBEsol": 0.01, "r²SCAN+rVV10": 0.24, "RPBE": 0.06}, "energy per atom over the bulk metal": {"PBEsol": -1.0, "r²SCAN+rVV10": -0.67, "RPBE": -1.17}, "binding per atom, against free atoms": {"PBEsol": 5.44, "r²SCAN+rVV10": 5.11, "RPBE": 4.26}}, "agreement_on_the_sign": {"binding per atom, against lone adatoms": "too close to tell, as a value is within 0.04 eV of zero"}, "forms_not_found": {"heaped": "The potentials' search gave no heaped structure, so DFT tried none."}, "structures_in_PBEsol": {"surface_cell_ang": [[11.6, 0.0], [5.8, 10.05]], "flat": {"shape": "a line", "raised_atoms": 0, "distances_between_neighbours_ang": [2.9], "each_atom's_nearest_in_the_slab_ang": ["Ti 2.47, Ti 2.50, Ti 2.51", "Ti 2.46, Ti 2.50, Ti 2.52"], "heights_over_the_clean_slab's_highest_atom_but_H_ang": [1.8, 1.79], "largest_move_of_a_slab_atom_but_H_ang": 0.11, "atoms'_Hirshfeld_moments_muB": [0.0, 0.0], "moment_of_the_cell_muB": 13.4, "work_function_eV": 4.38, "binding_within_the_cluster_lifted_off_and_frozen_eV": 1.04, "binding_of_that_frozen_cluster_to_the_slab_eV": 9.84, "distance_to_its_periodic_image_ang": 8.7, "atoms_from_its_middle_ang": ["Pd 1.45 0.02 0.00", "Pd -1.45 -0.02 0.00"], "nearest_slab_atoms_ang": ["Ti -1.44 -1.69 -1.81", "Ti 1.43 -1.68 -1.79", "Ti 2.93 0.88 -1.82", "Ti -2.94 0.88 -1.80", "Ti -0.01 0.88 -1.86"]}}, "lone_adatom": {"binding_against_the_free_atom_eV": {"PBEsol": 5.44, "r²SCAN+rVV10": 4.99, "RPBE": 4.23}, "in_PBEsol": {"each_atom's_nearest_in_the_slab_ang": ["Ti 2.47, Ti 2.47, Ti 2.50"], "heights_over_the_clean_slab's_highest_atom_but_H_ang": [1.75], "largest_move_of_a_slab_atom_but_H_ang": 0.13, "atoms'_Hirshfeld_moments_muB": [0.0], "moment_of_the_cell_muB": 14.2, "work_function_eV": 4.41}}, "free_atom's_unpaired_electrons": {"PBEsol": 0.0, "r²SCAN+rVV10": 0.0, "RPBE": 0.0}, "bulk_metal_cohesive_energy_eV": {"PBEsol": 4.44, "r²SCAN+rVV10": 4.44, "RPBE": 3.09}, "clean_slab_in_PBEsol": {"work_function_eV": 4.47}, "notes_on_the_results": {"doubts": ["The program questioned the state or energy of the lone adatom in PBEsol (unconfirmed_state), the flat cluster in PBEsol (unconfirmed_state) and the clean slab in PBEsol (unconfirmed_state).", "The clean slab is magnetic in PBEsol, r²SCAN+rVV10 and RPBE, which may be an artefact, and the energies there include whatever of that magnetism the metal quenches."]}, "run_times": ["search for a cluster's structures on the learned potential PET-MAD-S v1.6.0, 2 runs (65 to 66 atoms): 144 to 280 s each on 8 vCPUs (AMD EPYC).", "search for a cluster's structures on the learned potential PET-OMat-S v1.0.0, 2 runs (65 to 66 atoms): 113 to 208 s each on 8 vCPUs (AMD EPYC).", "PBEsol points of a first look at a cluster (first steps chosen on PET-MAD-S v1.6.0, corrected to them), in the DFT code, 4 runs (65 to 66 atoms): 23 to 29 s each on one H100.", "PBEsol points of a first look at a cluster (first steps chosen on PET-OMat-S v1.0.0, corrected to them), in the DFT code, 6 runs (65 to 66 atoms): 20 to 26 s each on one H100.", "PBEsol points that relax a cluster (first steps chosen on PET-MAD-S v1.6.0, corrected to them), in the DFT code (66 atoms): 32 s on one H100.", "PBEsol points that relax a cluster (first steps chosen on PET-OMat-S v1.0.0, corrected to them), in the DFT code, 2 runs (65 to 66 atoms): 21 to 29 s each on one H100.", "PBEsol points that relax a cluster, with the search for lower states (first steps chosen on PET-OMat-S v1.0.0, corrected to them), in the DFT code, 2 runs (65 to 66 atoms): 78 to 85 s each on one H100.", "PBEsol points that relax a cluster, with the search for lower states (first steps chosen on PET-MAD-S v1.6.0, corrected to them), in the DFT code, 2 runs (65 to 66 atoms): 68 to 73 s each on one H100.", "r²SCAN+rVV10 points that relax a cluster, with the search for lower states (first steps chosen on PET-OMat-S v1.0.0, corrected to them), in the DFT code (66 atoms): 65 s on one H100.", "RPBE points that relax a cluster, with the search for lower states (first steps chosen on PET-OMat-S v1.0.0, corrected to them), in the DFT code (66 atoms): 43 s on one H100.", "PBEsol single points of a cluster lifted off its slab, with the search for lower states, in the DFT code (2 atoms): 13 s on one H100.", "r²SCAN+rVV10 relaxation of a bulk metal in the DFT code, 2 runs (1 to 2 atoms): 9 to 12 s each on 8 vCPUs (AMD EPYC).", "r²SCAN+rVV10 relaxation of a clean slab (64 atoms): 1,666 s on 16 vCPUs (AMD EPYC).", "PBEsol relaxation of a bulk metal in the DFT code, 2 runs (1 to 2 atoms): 7 to 9 s each on 8 vCPUs (AMD EPYC).", "PBEsol relaxation of a clean slab, 2 runs (64 atoms): 190 to 1,103 s each on 16 vCPUs (AMD EPYC).", "test of whether clusters break a slab's bonds, on the learned potential PET-MAD-S v1.6.0 (68 atoms): 85 s on 4 vCPUs (AMD EPYC).", "test of whether clusters break a slab's bonds, on the learned potential PET-OMat-S v1.0.0 (68 atoms): 61 s on 4 vCPUs (AMD EPYC).", "r²SCAN+rVV10 points that relax a cluster, with the search for lower states (first steps chosen on PET-MAD-S v1.6.0, corrected to them), in the DFT code (65 atoms): 49 s on one H100.", "RPBE relaxation of a bulk metal in the DFT code, 2 runs (1 to 2 atoms): 9 to 12 s each on 8 vCPUs (AMD EPYC).", "RPBE relaxation of a clean slab, 2 runs (64 atoms): 91 to 288 s each on 16 vCPUs (AMD EPYC).", "RPBE points that relax a cluster, with the search for lower states (first steps chosen on PET-MAD-S v1.6.0, corrected to them), in the DFT code (65 atoms): 42 s on one H100.", "PBEsol single point of a clean slab, with the search for lower states, in the DFT code (64 atoms): 1,028 s on 16 vCPUs (AMD EPYC).", "PBEsol states of a free atom in the DFT code (1 atoms): 14 s on 8 vCPUs (AMD EPYC).", "r²SCAN+rVV10 single point of a clean slab, with the search for lower states, in the DFT code (64 atoms): 422 s on 16 vCPUs (AMD EPYC).", "r²SCAN+rVV10 states of a free atom in the DFT code (1 atoms): 108 s on 8 vCPUs (AMD EPYC).", "RPBE single point of a clean slab, with the search for lower states, in the DFT code (64 atoms): 314 s on 16 vCPUs (AMD EPYC).", "RPBE states of a free atom in the DFT code (1 atoms): 18 s on 8 vCPUs (AMD EPYC)."]}